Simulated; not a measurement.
{"formula": "La6Ge2RuS14", "space_group": "P3", "property": "effective masses", "method": {"name": "r²SCAN without spin–orbit coupling or phonons, as the bare bands' conductivity masses, averaged over each edge's carriers at 300 K", "program": "The DFT code and BoltzTraP2 26.3.1"}, "notes": ["A carrier's mass is the harmonic mean over directions.", "The distance to the next band is the least at one k-point, among the states within 0.1 eV of the edge.", "A density-of-states mass gives the effective density of states at 300 K, and can lie under the conductivity mass where a band isn't parabolic.", "Coordinates of k are in the reciprocal axes of the conventional cell.", "The remaining notes are on the crystal's structure and ground state.", "The gap in r²SCAN is typically 20 to 30% too narrow, by our tests."], "caution": "Some of these results are doubtful; see the notes after them.", "values": {"electron_mass_mₑ": 1.5, "electron_masses_by_direction_mₑ": {"in the ab plane": 2.4, "along c": 0.88}, "electron_density_of_states_mass_mₑ": 3.5, "effective_density_of_conduction_states_at_300_K_per_cm3": 1.7e+20, "conduction_bottom_at": "M", "distance_to_the_next_conduction_band_eV": 0.13, "hole_mass_mₑ": 17, "hole_masses_by_direction_mₑ": {"in the ab plane": 32, "along c": 9.0}, "hole_density_of_states_mass_mₑ": 15, "effective_density_of_valence_states_at_300_K_per_cm3": 1.4e+21, "valence_top_at": "near k = (0.25, 0.33, 0.38)", "distance_to_the_next_valence_band_eV": 0.0}, "structure": {"cell": {"a": 10.315, "c": 5.864}, "sites": [["La", "3d", 0.0202, 0.4605, 0], ["La", "3d", 0.3117, 0.2078, 0.4952], ["Ge", "1a", 0, 0, 0.9176], ["Ge", "1b", "1/3", "2/3", 0.4128], ["Ru", "1c", "2/3", "1/3", 0.265], ["S", "1a", 0, 0, 0.289], ["S", "1b", "1/3", "2/3", 0.7844], ["S", "3d", 0.0799, 0.2266, 0.7713], ["S", "3d", 0.1902, 0.7502, 0.2666], ["S", "3d", 0.432, 0.2476, 0.0355], ["S", "3d", 0.513, 0.098, 0.4875]], "relaxed_in": "r²SCAN", "starting_structure": "a guess, made by putting other elements into another crystal's structure, and relaxing or resizing it with learned potentials"}, "ground_state": {"method": "r²SCAN", "program": "dft", "energy_above_hull_meV_per_atom": 0, "magnetic_order": "none"}, "notes_on_the_results": {"notes": ["HSE06 puts the valence top at M, so the holes' masses may differ from these."], "on_the_method": {"known_error": "We have no test on bands as narrow as its holes', whose masses depend strongly on the functional, and whose real carriers often hop as small polarons."}}, "run_times": {"this_property": ["r²SCAN single point with band energies, 5 runs (23 atoms, 24 k-points): from 22 s (bands at 22 k-points) to 2.4 min (bands at 320 k-points) on 16 vCPUs (AMD EPYC), summing to 8.0 min.", "r²SCAN single point with band energies (23 atoms, 24 k-points, bands at 1 k-point): 21 s on 4 vCPUs (AMD EPYC).", "BoltzTraP2, band interpolation and Boltzmann transport (23 atoms, 7 bands, 415 irreducible k-points): 4 s on 4 vCPUs (Intel Xeon).", "Together these used 2.1 vCPU-hours."]}}